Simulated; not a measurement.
{"reaction": "SiH2ICH2CH3 + Zn(C2H5)2 → SiH2(CH2CH3)2 + Zn(C2H5)I", "what": "Exchange of ligands in the gas: I on Si changes places with C2H5 on the Zn of Zn(C2H5)2.", "about": "One reaction of two uncharged molecules in the gas. The first is a precursor for atomic layer or chemical vapour deposition, a fragment of one or the product of its earlier exchanges, and the other a co-reactant, etchant, by-product or radical that it may meet. Such reactions run where doses overlap, and are only analogues of those on a surface. The reaction was listed by rule, so the same pair may react faster in another way, and its molecules may never have been made. Each is taken as a monomer, though some, such as BH3 and many of Al's, dimerise. Formulas show which atoms are joined, and no multiple bonds.", "method": {"program": "PySCF 2.15.1, in Gaussian basis sets with density fitting. Elements beyond Kr have scalar-relativistic core potentials, and lighter ones no relativity.", "search": "The learned potential OrbMol-v2 searched each molecule's shapes, conformers and spins. It sought the path from random guesses with the bonds half made, and by drawing the free molecules together, and followed each saddle down on both sides. Isomers of one complex are taken to interconvert freely.", "structures": "The lowest few forms of each molecule and the lowest path's saddles were relaxed in ωB97X-D3(BJ), in def2-TZVP with def2-SVP on C and H. So were that path's intermediates, and the reactants' complex and the deepest one where the potential binds them by over 34 kJ/mol, in one whole spin. That functional also gave the harmonic vibrations (by finite differences), the dipoles, the Mayer bond orders and the Hirshfeld charges, whose free atoms are spherical, spin-restricted Hartree–Fock ones.", "energies": "Single points on those structures in def2-TZVPD, with no counterpoise correction. ωB97M-V is the main method, and each molecule has the spin that is lowest in it. Open shells are unrestricted, and so is a singlet saddle, pair's complex or molecule with a partly filled d shell, where ωB97X-D3(BJ) finds that lower. Those states were tested for stability only in that functional, from which the others start. The d⁰ molecules of Cr, Ru and Os were tested too, unless a doubt says otherwise, but are taken as open shells only where all four functionals prefer that by 8 kJ/mol or more, since exact exchange favours it. Other singlet molecules are restricted and untested. r²SCAN has no exact exchange, and usually puts barriers too low. Spin–orbit coupling is left out, but for the levels of free O, OH and halogen atoms, which are from separate first-order PBE0 runs in our DFT code.", "CCSD(T)": "On restricted Hartree–Fock orbitals with a frozen core, in def2-TZVPP, plus MP2's change on going to def2-QZVPP. It isn't extrapolated to a complete basis. Transition metals' outer s and p shells, and the d shells of Ga to Br and In to I, are correlated in these valence bases with no counterpoise correction, which overbinds their saddles and complexes (by up to 26 kJ/mol, or 39%, in a few tests in MP2).", "thermal_terms": "Ideal gases at 1 bar, of rigid rotors with unscaled harmonic vibrations, each in one conformer. The entropy of modes under about 100 cm⁻¹ is damped by Grimme's formula. All the methods share these terms.", "rates": "Transition-state theory from the free reactants over each saddle, with Eckart's tunnelling. That is in series with their meeting, as hard spheres 5 Å across, and with the products' parting, by detailed balance with such a meeting (or for a single product, with its falling apart at kT/h). They're forward rates, in the limit of high pressure, with any complex in a steady state. An error of 10 kJ/mol changes one eightfold at 300 °C. The shared entropies' error can be tenfold too, and isn't in the spread."}, "known_errors": ["Against measurements on small molecules, ωB97M-V missed three of our five marks. Its reaction enthalpies are off by 7 kJ/mol on average (8%) in 27 cases with no transition metal, which passed, and by 20 (24%) in 14 with one, which missed. Its 16 rates of abstraction are off threefold on average, which passed. Its 12 other rates are off twentyfold, and their changes between like cases by 106%, which missed. The worst are its only two of transition metals: Ti(NMe2)4 with NH3 is ten million times too slow, for no known reason, and Fe(CO)4 with H2, which changes spin, 20,000 times too fast. Its 20 activation energies are off by 7 kJ/mol (42%), which missed. In that order CCSD(T), which lacks that Ti case, is off by 6%, 16%, elevenfold, eightfold and 21%. Four more cases have no calculated rate. Nearly all the rates are of silanes and germanes, and none is of Mo, W, Ru, Rh or Ir, nor of an exchange between centres, a silylation, an addition to an oxo or a transfer of O.", "In 47 random cases with a rate, most of them small, a separate search from other random starts gave one over ten times higher in 1 (2%), by 300,000 times, and over ten times lower in 2.", "DFT refines only the potential's lowest saddle for a stage, unless that fails. "], "molecules": {"SiH2ICH2CH3": {"spin": "singlet", "reacting_bonds": ["Si–I 2.43 Å, order 1.11"], "charges_e": ["Si +0.30"], "dipole_D": 2.01, "symmetry_number": 1}, "Zn(C2H5)2": {"spin": "singlet", "reacting_bonds": ["Zn–C 1.96 Å, order 0.97"], "charges_e": ["Zn +0.48"], "dipole_D": 0.13, "symmetry_number": 2}, "SiH2(CH2CH3)2": {"spin": "singlet", "reacting_bonds": ["Si–C 1.88 Å, order 1.06"], "charges_e": ["Si +0.32"], "dipole_D": 0.83, "symmetry_number": 2}, "Zn(C2H5)I": {"spin": "singlet", "reacting_bonds": ["Zn–I 2.42 Å, order 1.10"], "charges_e": ["Zn +0.45"], "dipole_D": 2.2, "symmetry_number": 1}}, "reaction_enthalpy_at_298_K_kJ_mol": {"ωB97M-V": -99.0, "PW6B95-D3(BJ)": -99.1, "PBE0-D3(BJ)": -97.3, "r²SCAN-D4": -96.7, "CCSD(T)": -92.4, "range": "6.7 kJ/mol, 7% of their mean size", "signs": "agree"}, "of_which_zero_point_kJ_mol": 3.3, "reaction_entropy_at_298_K_J_mol_K": -18.2, "ωB97M-V_reaction_free_energy_at_1_bar_kJ_mol": {"100 °C": -92.3, "200 °C": -90.6, "300 °C": -88.8, "400 °C": -87.0}, "paths": [{"whole_spin": "singlet", "tries": 208, "path": "The lowest found. A lower one may exist.", "stages": [{"saddle_between": "the reactants' complex and the products' complex, by descents on the potential, whose saddle is like this one", "imaginary_mode_cm-1": "253i", "enthalpy_over_the_free_reactants_at_298_K_kJ_mol": {"ωB97M-V": 81.0, "PW6B95-D3(BJ)": 69.3, "PBE0-D3(BJ)": 69.4, "r²SCAN-D4": 68.3, "range": "12.7 kJ/mol, 18% of their mean size", "signs": "agree"}, "of_which_zero_point_kJ_mol": 3.1, "entropy_at_298_K_J_mol_K": -195.4, "parting": ["Si–I 2.64 Å, order 0.73", "Zn–C 2.09 Å, order 0.58"], "forming": ["Si–C 2.37 Å, order 0.47", "Zn–I 2.73 Å, order 0.43"], "other_bonds_between_the_two": ["Si–Zn 2.56 Å, order 0.25", "H–Zn 2.18 Å, order 0.12"], "charge_on_the_first_reactants_atoms_e": -0.06, "structure_Å": "C 0.00 0.00 0.00; H -0.50 -0.14 -0.97; H -0.04 1.08 0.24; H -0.60 -0.52 0.76; C 1.44 -0.51 -0.04; H 1.47 -1.59 -0.27; H 1.94 -0.39 0.93; Si 2.41 0.41 -1.37; H 2.53 1.81 -0.82; H 1.44 0.36 -2.49; I 4.66 -0.74 -0.57; Zn 4.56 1.79 -1.62; C 5.58 3.29 -0.90; H 5.02 4.23 -1.08; H 6.51 3.39 -1.48; C 5.90 3.14 0.59; H 4.98 3.07 1.20; H 6.48 2.22 0.79; H 6.49 3.98 0.98; C 3.69 0.91 -3.30; H 3.42 -0.14 -3.51; H 4.77 0.91 -3.59; C 2.91 1.89 -4.18; H 1.86 1.95 -3.86; H 2.91 1.59 -5.25; H 3.33 2.90 -4.12"}]}], "rates": {"°C": [100, 200, 300, 400], "log10_rate_constant_cm3_per_molecule_and_s": {"ωB97M-V": [-28.0, -25.5, -23.9, -22.7], "PW6B95-D3(BJ)": [-26.4, -24.2, -22.8, -21.8], "PBE0-D3(BJ)": [-26.4, -24.3, -22.8, -21.8], "r²SCAN-D4": [-26.3, -24.1, -22.7, -21.7], "range": [1.7, 1.4, 1.2, 1.0]}, "ωB97M-V_log10_chance_per_collision": [-18.4, -16.0, -14.4, -13.3], "ωB97M-V_limited_at_300_°C_by": "a saddle", "ωB97M-V_tunnelling_factor_at_the_highest_saddle": [1.0, 1.0, 1.0, 1.0]}, "run_times": ["search over shapes, conformers and spins, with the learned potential OrbMol-v2, 4 runs (9 to 17 atoms): 17 to 43 s each on 4 vCPUs (AMD EPYC).", "ωB97X-D3(BJ) relaxations and vibrations, and single points in four functionals, in PySCF, 2 runs (9 to 11 atoms): 239 to 333 s each on 4 vCPUs (AMD EPYC).", "ωB97X-D3(BJ) relaxations and vibrations, and single points in four functionals, in PySCF, 2 runs (15 to 17 atoms): 281 to 303 s each on 8 vCPUs (AMD EPYC).", "search for a reaction's path, with the learned potential OrbMol-v2, 2 runs (26 atoms): 757 to 1,271 s each on 16 vCPUs (AMD EPYC, Intel Xeon).", "ωB97X-D3(BJ) saddle search and vibrations, and single points in four functionals, in PySCF (26 atoms): 1,660 s on 16 vCPUs (AMD EPYC).", "CCSD(T) in a triple-zeta basis, and MP2 in that and a quadruple-zeta one, in PySCF (11 atoms): 483 s on 8 vCPUs (AMD EPYC).", "CCSD(T) in a triple-zeta basis, and MP2 in that and a quadruple-zeta one, in PySCF, 3 runs (9 to 17 atoms): 576 to 1,568 s each on 16 vCPUs (AMD EPYC)."]}